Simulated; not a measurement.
{"formula": "La3IrAu", "space_group": "Pnma", "property": "orbital make-up of the electronic states", "method": {"name": "r²SCAN, with Löwdin's projections of the states", "program": "our DFT code", "known_error": "In our tests on 61 crystals, our DFT code and VASP agreed within 0.05 eV on a centre and 1 point on a share nine times in ten, but another choice of orbitals often changes a share by 10 to 60% of itself, and typically moves a centre by 0.1 eV, or by 0.3 for an early metal's d and 0.7 for a metal's p."}, "notes": ["Our DFT code projects the states on free atoms' orbitals, made orthogonal by Löwdin's method, and our own script averages over energy, so counts and shares are approximate.", "A shell's centre is the mean energy of the middle 80% of its filled states, over all its element's atoms, and its marks are the means around their 10% and 90% points. Its count includes its share of the bonds, so a formally empty shell has one too.", "Energies are from the Fermi level, and states are counted down to −12 eV, or −17 for La 5d. A shell may have gaps between its marks, so its centre is a mean and needn't be a level. Weight in a distant band can pull a mark far out, and the centre too.", "Densities of states are of both spins, and are converged to about 5%, except beside narrow peaks and in dips. Those at the Fermi level are averaged over about 0.1 eV, so beside a steep edge they take in its tail.", "The rest of the states lies in shells that aren't named, such as most elements' outer s, or in no orbital, as between the atoms. Most metals' empty p shells aren't projected on, so their neighbours' counts and shares take in part of that weight.", "The d shell of La is wide enough to take in part of the neighbours' states, so its weight in the filled states and at the Fermi level can be too high.", "The f shell of La is empty in the free atom, so its count is mixed in from other states, and its weight in the filled states and at the Fermi level depends much on the projection.", "These states are calculated without spin–orbit coupling, which would split Au 5d and Ir 5d."], "values": {"filled_shells": {"La 5d": {"electrons_per_atom": 2.1, "centre_eV": -2.11, "lower_mark_eV": -4.5, "upper_mark_eV": -0.2}, "La 4f": {"electrons_per_atom": 0.2, "centre_eV": -2.18, "lower_mark_eV": -4.2, "upper_mark_eV": -0.2}, "Ir 5d": {"electrons_per_atom": 7.9, "centre_eV": -2.9, "lower_mark_eV": -3.4, "upper_mark_eV": -2.5}, "Au 5d": {"electrons_per_atom": 9.6, "centre_eV": -4.96, "lower_mark_eV": -5.1, "upper_mark_eV": -4.7}}, "states_at_the_fermi_level_per_eV_per_atom": 0.97, "mean_states_per_eV_per_atom_in_ranges_from_the_fermi_level": {"−1.5 to 0 eV": 0.62, "−0.3 to 0 eV": 0.8, "0 to 0.3 eV": 0.98, "0 to 1.5 eV": 1.24}, "shares_at_the_fermi_level_percent": {"La 5d": 68, "La 4f": 7, "Ir 5d": 3, "Au 5d": 1, "the rest": 21}, "states_at_the_fermi_level_per_eV_per_atom_of_its_element": {"La 5d": 1.1, "La 4f": 0.11, "Ir 5d": 0.16, "Au 5d": 0.062}}, "structure": {"cell": {"a": 9.039, "b": 4.274, "c": 15.368}, "sites": [["La", "4c", 0.0134, 0.25, 0.1048], ["La", "4c", 0.1699, 0.25, 0.7053], ["La", "4c", 0.354, 0.25, 0.9531], ["Ir", "4c", 0.2943, 0.25, 0.5418], ["Au", "4c", 0.1206, 0.25, 0.3013]], "relaxed_in": "r²SCAN", "starting_structure": "a guess, made by putting other elements into another crystal's structure, and relaxing or resizing it with learned potentials"}, "ground_state": {"method": "r²SCAN", "program": "our DFT code", "energy_above_hull_meV_per_atom": 8, "magnetic_order": "none"}, "notes_on_the_results": {"notes": ["Within 1.5 eV of the Fermi level the density of states, per eV and atom and averaged over about 0.1 eV, is highest (1.60) at +0.95 eV. Within 1.5 eV of the Fermi level it is lowest (0.38) at the lower end of that range."]}, "run_times": {"this_property": ["Our DFT code, r²SCAN single point with density of states (20 atoms, 96 k-points, 600-point k-mesh for the density of states): 3.2 min on 16 vCPUs (Intel Xeon)."]}}